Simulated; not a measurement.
{"formula": "Ba2Ta2TeO10", "space_group": "Pbca", "property": "effective masses", "method": {"name": "r²SCAN without spin–orbit coupling or phonons, as the bare bands' conductivity masses, averaged over each edge's carriers at 300 K", "program": "The DFT code and BoltzTraP2 26.3.1", "known_error": "We have no test on bands as narrow as its holes', whose masses depend strongly on the functional, and whose real carriers often hop as small polarons, while in our tests the electrons' masses of 12 semiconductors were 8% off HSE06's."}, "notes": ["A carrier's mass is the harmonic mean over directions.", "The distance to the next band is the least at one k-point, among the states within 0.1 eV of the edge.", "Coordinates of k are in the reciprocal axes of the conventional cell.", "The remaining notes are on the crystal's structure and ground state.", "In a wide-gap oxide of Ti, V, Nb, Ta, Mo or W, the gap in r²SCAN is typically 0 to 15% below the measured edge of absorption, by our tests."], "values": {"electron_mass_mₑ": 1.4, "electron_masses_by_direction_mₑ": {"along c": 0.81, "along a": 1.3, "along b": 9.8}, "electron_density_of_states_mass_mₑ": 1.8, "effective_density_of_conduction_states_at_300_K_per_cm3": 6e+19, "conduction_bottom_at": "Γ", "distance_to_the_next_conduction_band_eV": 0.0, "hole_mass_mₑ": 7.7, "hole_masses_by_direction_mₑ": {"along a": 4.7, "along b": 9.4, "along c": 14}, "hole_density_of_states_mass_mₑ": 11, "effective_density_of_valence_states_at_300_K_per_cm3": 8.6e+20, "valence_top_at": "near k = (0.25, 0, 0)", "distance_to_the_next_valence_band_eV": 0.0}, "structure": {"cell": {"a": 7.225, "b": 12.56, "c": 9.973}, "sites": [["Ba", "8c", 0.0132, 0.1424, 0.3899], ["Ta", "8c", 0.2031, 0.1042, 0.7546], ["Te", "4a", 0, 0, 0], ["O", "8c", 0.0552, 0.5829, 0.8305], ["O", "8c", 0.081, 0.1376, 0.9318], ["O", "8c", 0.122, 0.5541, 0.3461], ["O", "8c", 0.2199, 0.2421, 0.7045], ["O", "8c", 0.2327, 0.5151, 0.595]], "relaxed_in": "r²SCAN", "starting_structure": "a guess, made by putting other elements into another crystal's structure, and relaxing or resizing it with learned potentials"}, "ground_state": {"method": "r²SCAN", "program": "dft", "energy_above_hull_meV_per_atom": 0, "magnetic_order": "none"}, "run_times": {"this_property": ["r²SCAN single point with band energies, 6 runs (60 atoms, 12 k-points): from 12 s (bands at 1 k-point) to 3.4 min (bands at 320 k-points) on 16 vCPUs (AMD EPYC), summing to 12 min.", "BoltzTraP2, band interpolation and Boltzmann transport (60 atoms, 24 bands, 362 irreducible k-points): 6 s on 4 vCPUs (Intel Xeon).", "Together these used 3.2 vCPU-hours."]}}